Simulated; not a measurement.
{"property": "local vibrational modes of a defect", "host": "zinc-blende InP", "formula": "InP", "defect": "Be on a site of In paired with S on a site of P", "symbol": "Be_In–S_P", "charge": "0", "space_group_of_the_host": "F-43m", "series": ["Local modes of Be on a site of In paired with another defect, in zinc-blende InP", "Local modes of Be_In–S_P in zinc-blende InP, by charge", "Local modes of Be_In–S_P(0) across hosts"], "method": "Every value is calculated by DFT, and not measured, in the plane-wave PAW program VASP 6.6.1, and is in the meta-GGA r²SCAN unless it's under another method's name. The cell has 64 sites, on the lattice of r²SCAN in our DFT code, with a shifted 2×2×2 k-mesh, a cutoff of 500 eV and the PAW files Be, In_d, P_GW and S_GW. Each run began with a rough one in PBEsol. The form and spin that it starts from were the lowest at this charge in HSE06, in a search of many sites, shapes and spins in our DFT code, on an earlier build, in which this charge is stable for some Fermi levels. That leaves out states whose carrier spreads into the host's bands. Such a search misses a lower form in about 4% of cases. r²SCAN relaxed that start, and moved the light atom (Be#1) by ±0.02 Å along three axes. The other force constants began as the perfect supercell's in r²SCAN, with guessed springs for new bonds. Those that a local mode needs were then calculated, by further moves along it, until at least 95% of it lay along calculated moves. That analysis is by our own code. To compare methods, r²SCAN, the screened hybrid HSE06 and the GGAs PBEsol and RPBE were each set to relax the defect in a cell of 64 sites with one k-point, and to move it there along the highest of those modes, up to three (only the highest of a degenerate set), allowing for a small change in their shape. All keep that one lattice. Each method's own would change its values. There is no dispersion term, spin–orbit coupling, temperature or zero-point expansion of the lattice.", "lab_check": "For modes of heavier atoms, r²SCAN passed a check against 45 measured lines in semiconductors, with none in an oxide. It found no mode for one. Its harmonic values of the rest were 2.0% off on average and 9% at worst, and its changes between defects in one host were 8% off, with the right sign in 269 of the 270 that were over 3%. HSE06 was about 2% off, and PBEsol and RPBE 3 to 4% too low. Over both H and heavier atoms, 45 isotope shifts were 4.6% off. Most of the measured lines were read in abstracts, reviews and tables, and no mode in a gap of the host's bands was among them.", "known_error": "No larger cell was tried in this host. In silicon, a cell of this size with this k-mesh mostly gave wavenumbers up to 3% lower than one of 216 sites, and another structure for H beside Pt or Ag. Harder PAW files at 950 eV changed 115 defects' modes by 0.5% on average and 7% at most. Moving every atom changed three defects' by at most 0.2%. A mode near a band's edge can count as local in one cell and not in another, and one can be missed if it's weakly localised, above all in a gap, or if it lies mostly on a displaced neighbour. Under 1,000 cm⁻¹ HSE06's values, which come from its forces, are now and then rough. ", "definitions": "A local mode here lies outside the perfect crystal's phonon bands (over 1% above their top, or in a gap and 2.5% clear of them), and has at least 30% of its kinetic energy on the light atoms and their neighbours. The defect's other atoms may have modes of their own, which are given apart, and only where they were calculated and lie over 2% above the bands. The point group is that of the atoms within about 3 Å of the defect, to 0.05 Å. Modes that it makes degenerate are given as one, at their mean, since the cell's shape and its k-points can split them, and can lower the point group too. Wavenumbers are harmonic unless they're called anharmonic, and are for each element's commonest isotope. Whether a mode shows in infrared absorption or Raman scattering isn't calculated. A light atom's force constants and own wavenumbers are with every other atom held, along its three principal axes, and aren't lines of a spectrum. Its quartiles are those of the wavenumbers among which its kinetic energy along that axis is shared once all atoms move. Inside the host's bands these are rough, since they rest mostly on the perfect crystal's force constants, and are no sharp lines. A small v is a vacancy.", "structure_in_r²SCAN": {"shape": "One Be lies on a 4-fold site of In, with 3 P at 2.25 Å and 1 S at 2.41 Å. One S lies on a 4-fold site of P, with 1 Be at 2.41 Å and 3 In at 2.66 Å. Those two atoms are 2.41 Å apart.", "point_group": "C3v", "atoms_Å": {"Be#1": "0.000 0.000 0.000", "P#2": "1.272 1.273 1.348", "P#3": "-1.348 1.273 -1.272", "P#4": "1.272 -1.348 -1.273", "S#5": "-1.390 -1.391 1.392"}, "largest_force_left_eV/Å": 0.008}, "electrons_in_r²SCAN": {"net_spin_μB": 0, "least_gap_within_one_spin_at_the_k_point_eV": 1.98, "energies_of_other_net_spins_above_it_unrelaxed_with_64_sites_and_one_k_point_eV": {"2 μB": 1.92}}, "top_of_the_host's_phonon_bands_in_r²SCAN": "341 cm⁻¹, from the force constants of a perfect cell of 216 sites. Those lack the long-range field of the longest longitudinal optical waves, which may lie higher, or in a gap. Without that field a gap among the optical bands can also close, and a mode in it then isn't listed.", "local_modes": [{"r²SCAN_wavenumber_cm⁻¹": 472, "degeneracy": 2, "split_in_this_cell_into_cm⁻¹": [472, 472], "lies": "38% above the host's phonon bands", "shares_of_its_kinetic_energy": {"Be#1": 0.83, "P#2": 0.05, "P#3": 0.05, "P#4": 0.05}, "by_method_with_64_sites_and_one_k_point_cm⁻¹": {"r²SCAN": 480, "HSE06": 485, "PBEsol": 470, "RPBE": 483}, "methods'_range_as_%_of_their_mean": 3.1}, {"r²SCAN_wavenumber_cm⁻¹": 350, "degeneracy": 1, "lies": "3% above the host's phonon bands, but so near them that the longest longitudinal optical waves, which the cell lacks, may reach it", "shares_of_its_kinetic_energy": {"Be#1": 0.33, "P#3": 0.16, "P#4": 0.16, "P#2": 0.15, "S#5": 0.02}, "moves_for_a_longest_of_1": {"Be#1": "0.57 0.58 -0.57", "P#2": "-0.25 -0.26 -0.02", "P#3": "0.01 -0.27 0.26", "P#4": "-0.26 0.03 0.26", "S#5": "0.08 0.07 -0.08"}, "changes_of_bonds_with_those_moves": {"Be#1–P#2": -0.61, "Be#1–P#3": -0.62, "Be#1–P#4": -0.61, "Be#1–S#5": 0.87}, "direction_of_Be#1's_move": "0° from a ⟨111⟩ direction", "by_method_with_64_sites_and_one_k_point_cm⁻¹": {"r²SCAN": 361, "HSE06": 363, "PBEsol": 363, "RPBE": 376}, "methods'_range_as_%_of_their_mean": 4.1}, {"r²SCAN_wavenumber_cm⁻¹": 253, "degeneracy": 2, "split_in_this_cell_into_cm⁻¹": [255, 252], "lies": "in the gap between the host's phonon bands, from 179 to 295 cm⁻¹", "motion": "It's mostly a motion of other atoms, with under a tenth of its kinetic energy on Be#1.", "shares_of_its_kinetic_energy": {"S#5": 0.26, "P#2": 0.17, "P#3": 0.16, "P#4": 0.15, "Be#1": 0.07}, "by_method_with_64_sites_and_one_k_point_cm⁻¹": {"r²SCAN": 252, "HSE06": 254, "PBEsol": 244, "RPBE": 251}, "methods'_range_as_%_of_their_mean": 4.1}, {"r²SCAN_wavenumber_cm⁻¹": 239, "degeneracy": 1, "lies": "in the gap between the host's phonon bands, from 179 to 295 cm⁻¹", "shares_of_its_kinetic_energy": {"Be#1": 0.42, "P#4": 0.12, "P#2": 0.1, "P#3": 0.09, "S#5": 0.05}, "moves_for_a_longest_of_1": {"Be#1": "0.60 0.55 -0.58", "P#2": "0.19 0.18 -0.02", "P#3": "0.03 0.17 -0.18", "P#4": "0.21 0.00 -0.21", "S#5": "0.11 0.06 -0.12"}, "changes_of_bonds_with_those_moves": {"Be#1–P#3": -0.1, "Be#1–P#4": -0.11, "Be#1–S#5": 0.83}, "direction_of_Be#1's_move": "2° from a ⟨111⟩ direction"}, {"r²SCAN_wavenumber_cm⁻¹": 228, "degeneracy": 2, "split_in_this_cell_into_cm⁻¹": [230, 226], "lies": "in the gap between the host's phonon bands, from 179 to 295 cm⁻¹", "motion": "It's mostly a motion of other atoms, with under a tenth of its kinetic energy on Be#1.", "shares_of_its_kinetic_energy": {"S#5": 0.58, "P#3": 0.06, "Be#1": 0.05, "P#4": 0.05, "P#2": 0.05}}, {"r²SCAN_wavenumber_cm⁻¹": 191, "degeneracy": 1, "lies": "in the gap between the host's phonon bands, from 179 to 295 cm⁻¹", "motion": "It's mostly a motion of other atoms, with under a tenth of its kinetic energy on Be#1.", "shares_of_its_kinetic_energy": {"S#5": 0.73, "Be#1": 0.07}, "moves_for_a_longest_of_1": {"Be#1": "0.34 0.34 -0.36", "S#5": "-0.55 -0.63 0.54"}, "changes_of_bonds_with_those_moves": {"Be#1–P#2": -0.2, "Be#1–P#3": -0.19, "Be#1–P#4": -0.2, "Be#1–S#5": 1.6}, "isotopes_in_r²SCAN": [{"change": "³⁴S in place of ³²S at S#5", "wavenumber_cm⁻¹": 186, "shift_cm⁻¹": -4.2}]}], "light_atoms_in_r²SCAN": [{"atom": "Be#1", "neighbours_Å": {"P#2": 2.249, "P#3": 2.249, "P#4": 2.249, "S#5": 2.409}, "principal_axes": [{"axis": "0.24 0.55 0.80", "force_constant_eV/Å²": 6.39, "own_wavenumber_cm⁻¹": 439, "quartiles_cm⁻¹": [470, 470, 470]}, {"axis": "0.78 -0.60 0.18", "force_constant_eV/Å²": 6.39, "own_wavenumber_cm⁻¹": 439, "quartiles_cm⁻¹": [470, 470, 470]}, {"axis": "0.58 0.58 -0.58", "force_constant_eV/Å²": 2.52, "own_wavenumber_cm⁻¹": 276, "quartiles_cm⁻¹": [240, 240, 350]}]}], "bonds_by_method_with_64_sites_and_one_k_point_Å": {"mean from Be#1 to P#2, P#3 and P#4": {"r²SCAN": 2.247, "HSE06": 2.249, "PBEsol": 2.251, "RPBE": 2.232}}, "host_crystal": {"primitive_cell_Å": ["2.9534 -2.9534 0.0000", "-2.9534 0.0000 -2.9533", "2.9534 2.9534 0.0000"], "supercell_matrices": {"64 sites": [[-2, -4, -2], [-2, 0, 2], [-2, 0, -2]]}}, "run_times": ["r²SCAN relaxation, force constants and local modes, in VASP, in the small cell, on a 2×2×2 k-mesh (64 atoms): 7,589 s on 32 vCPUs (Intel Xeon).", "r²SCAN relaxation and displacements, in VASP, in the small cell (64 atoms): 1,157 s on 16 vCPUs (Intel Xeon).", "HSE06 relaxation and displacements, in VASP, in the small cell (64 atoms): 2,331 s on 32 vCPUs (AMD EPYC).", "PBEsol relaxation and displacements, in VASP, in the small cell (64 atoms): 377 s on 16 vCPUs (AMD EPYC).", "RPBE relaxation and displacements, in VASP, in the small cell (64 atoms): 632 s on 16 vCPUs (Intel Xeon).", "r²SCAN single point at another spin, in VASP, in the small cell (64 atoms): 210 s on 16 vCPUs (AMD EPYC)."]}